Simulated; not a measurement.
{"material": "amorphous Ge₂₇As₁₅Se₃₁.₃Te₂₆.₇", "family": "chalcogenide glasses", "design": {"Ge": 27, "As": 15, "Sb": 0, "Si": 0, "Ga": 0, "chalcogens": {"Se": 54, "Te": 46}}, "nominal_atomic_percent": {"Ge": 27, "As": 15, "Se": 31.32, "Te": 26.68}, "method": "One small cell of this glass, which a learned potential quenched from the melt. r²SCAN-D3 in the DFT code relaxed the atoms without spin, in a cell whose volume the potential had set, and HSE06 was run on the result. A gap lies between a cell's highest filled and lowest empty levels at Γ. The gap without tail states leaves about four orbitals per hundred atoms out of each band. The formation energy is from the elements' crystals, with no correction. The quench is many orders of magnitude faster than any real melt's, and the glass has no hydrogen or pores, so a deposited film may be denser or lighter. This composition may crystallise or unmix when it is really melted. In tests r²SCAN-D3 lowered the potential's resting cells by 20 to 75 meV/atom, so the potential's structures are approximate.", "check_against_measurements": "None of these values has been checked against measurements.", "atoms_in_the_cell": {"As": 12, "Ge": 21, "Se": 25, "Te": 21}, "shows_crystalline_order": false, "formation_energy_ev_per_atom": -0.032, "r2scan_gap_ev": 0.487, "r2scan_gap_without_tail_states_ev": 1.19, "hse06_gap_ev": 0.624, "hse06_gap_without_tail_states_ev": 1.593, "relaxation": {"converged": true, "steps": 12, "energy_change_ev": -1.654, "largest_force_left_ev_per_angstrom": 0.055}, "structure_from_the_learned_potential": {"cubic_cell_side_angstrom": 13.58, "positions_angstrom": {"As": [[11.846, 11.824, 10.685], [6.42, 9.461, 10.208], [5.898, 7.502, 4.119], [10.47, 9.749, 1.315], [8.036, 3.53, 7.587], [10.544, 3.472, 7.65], [7.813, 3.249, 3.569], [8.483, 12.122, 8.793], [7.985, 1.877, 5.701], [4.934, 13.231, 11.039], [1.689, 2.942, 0.799], [6.666, 10.698, 0.672]], "Ge": [[8.561, 1.259, 0.814], [1.638, 6.593, 0.786], [0.639, 9.649, 11.879], [6.042, 6.958, 13.244], [10.574, 5.748, 8.554], [13.31, 8.937, 3.601], [8.165, 5.669, 6.35], [1.874, 0.399, 3.26], [2.791, 5.809, 10.971], [4.82, 0.454, 7.502], [7.839, 10.195, 12.115], [2.946, 11.083, 8.045], [6.552, 7.019, 10.808], [4.561, 0.622, 1.255], [1.504, 0.132, 5.822], [4.719, 4.722, 6.196], [12.597, 4.154, 10.771], [2.402, 7.843, 6.466], [2.662, 12.374, 10.147], [1.355, 12.734, 13.311], [9.229, 4.79, 12.492]], "Se": [[6.154, 6.997, 6.531], [5.056, 8.919, 0.582], [11.576, 4.611, 12.911], [8.356, 9.713, 8.812], [1.311, 11.383, 6.327], [9.864, 7.222, 6.9], [2.838, 10.543, 11.796], [5.781, 1.308, 9.492], [5.127, 11.709, 7.246], [4.075, 1.297, 12.596], [2.555, 1.159, 7.739], [10.866, 12.414, 8.528], [6.747, 0.417, 2.162], [3.043, 8.732, 8.578], [0.387, 7.311, 12.449], [13.236, 10.95, 0.011], [9.801, 2.515, 2.408], [5.584, 1.565, 5.534], [8.877, 5.335, 4.144], [3.394, 2.298, 2.661], [11.151, 2.494, 9.765], [8.895, 6.121, 10.438], [2.414, 5.483, 6.621], [13.08, 9.935, 9.824], [9.942, 13.004, 0.277]], "Te": [[5.123, 5.189, 9.694], [11.258, 12.478, 5.325], [7.874, 2.589, 12.252], [0.437, 4.79, 2.206], [0.316, 0.053, 10.732], [13.404, 8.224, 6.098], [2.015, 8.681, 2.299], [12.758, 11.523, 3.221], [3.973, 9.174, 4.752], [8.592, 12.631, 11.482], [11.479, 7.55, 2.395], [10.024, 8.843, 12.463], [4.644, 5.301, 3.52], [8.111, 6.05, 0.928], [12.674, 1.189, 5.81], [1.507, 3.381, 10.935], [3.904, 5.355, 13.518], [12.938, 6.299, 9.29], [13.513, 0.999, 1.433], [8.175, 9.763, 2.599], [3.265, 12.058, 2.034]]}}, "structure_relaxed_by_dft": {"cubic_cell_side_angstrom": 13.58, "positions_angstrom": {"As": [[11.7, 11.808, 10.689], [6.429, 9.44, 10.341], [5.799, 7.377, 4.338], [10.596, 9.968, 1.267], [8.188, 3.406, 7.577], [10.701, 3.464, 7.494], [7.709, 3.264, 3.483], [8.431, 11.979, 8.672], [7.991, 1.859, 5.638], [4.889, 13.239, 11.034], [1.764, 2.906, 0.777], [6.745, 10.663, 0.709]], "Ge": [[8.741, 1.243, 0.712], [1.648, 6.822, 0.741], [0.715, 9.726, 11.912], [6.034, 6.901, 13.25], [10.556, 5.753, 8.465], [13.48, 9.048, 3.642], [8.152, 5.584, 6.379], [1.757, 0.081, 3.133], [2.755, 5.899, 10.628], [4.74, 0.486, 7.517], [7.973, 10.1, 12.189], [2.734, 11.174, 8.152], [6.521, 6.975, 10.811], [4.678, 0.537, 1.281], [1.333, 0.14, 5.78], [4.659, 4.659, 6.568], [12.617, 4.238, 10.666], [2.326, 7.867, 6.652], [2.533, 12.425, 10.257], [1.335, 12.918, 13.287], [9.192, 4.71, 12.396]], "Se": [[6.096, 6.837, 6.729], [5.128, 8.86, 0.676], [11.553, 4.597, 12.817], [8.131, 9.572, 8.68], [1.214, 11.372, 6.359], [9.809, 7.251, 6.828], [2.952, 10.527, 11.751], [5.61, 1.406, 9.522], [5.022, 11.725, 7.529], [4.314, 1.381, 12.642], [2.5, 1.259, 7.606], [10.825, 12.11, 8.429], [6.903, 0.406, 2.081], [2.751, 8.863, 8.773], [0.323, 7.432, 12.419], [13.339, 11.014, 0.048], [9.765, 2.657, 2.352], [5.591, 1.561, 5.577], [8.839, 5.28, 4.176], [3.402, 2.187, 2.584], [11.259, 2.535, 9.628], [8.812, 6.182, 10.479], [2.442, 5.563, 7.14], [13.085, 10.013, 9.875], [10.136, 13.027, 0.36]], "Te": [[5.216, 4.988, 9.777], [11.032, 12.854, 4.788], [8.057, 2.42, 12.022], [0.449, 4.816, 1.941], [0.21, 0.046, 10.693], [13.389, 7.925, 5.954], [2.292, 8.551, 2.587], [12.949, 11.704, 3.203], [4.028, 9.223, 5.159], [8.554, 12.508, 11.335], [11.544, 7.784, 2.483], [10.172, 8.786, 12.523], [4.575, 5.212, 3.737], [8.059, 5.835, 0.893], [12.492, 1.298, 5.956], [1.493, 3.466, 10.936], [3.77, 5.47, 13.319], [12.854, 6.425, 9.282], [13.412, 1.147, 1.253], [8.323, 9.72, 2.534], [3.567, 11.898, 1.969]]}}, "run_times": ["a learned potential's quench at 0.5 K/ps in LAMMPS, 4 melts to a run, 4 runs (399 to 401 atoms): 5,845 to 5,945 s each on 4 vCPUs (AMD EPYC).", "a learned potential's quench of 6 small cells in LAMMPS (79 atoms): 235 s on 4 vCPUs (AMD EPYC).", "r²SCAN-D3 relaxation, 6 runs (79 to 81 atoms): 115 to 559 s each on 16 vCPUs (AMD EPYC, Intel Xeon).", "r²SCAN-D3 single point, 6 runs (79 to 81 atoms): 11 to 22 s each on 16 vCPUs (AMD EPYC, Intel Xeon).", "HSE06 single point, 6 runs (79 to 81 atoms): 33 to 90 s each on 16 vCPUs (AMD EPYC, Intel Xeon)."]}